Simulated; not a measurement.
{"property": "nucleation of a metal on a surface: a small cluster, flat against heaped", "metal": "Sb", "atoms": 3, "substrate": "monolayer 1T-PtSe₂", "series": ["Sb clusters on monolayer 1T-PtSe₂, by the number of atoms", "Clusters of 3 atoms on monolayer 1T-PtSe₂, by the metal", "Clusters of 3 Sb atoms, by the substrate"], "slab": "It's one free-standing layer. Its cell has 48 atoms.", "method": "Plane-wave PAW DFT in our DFT code, with a dipole correction, a 2×2 k-mesh and 0.03 eV of Gaussian smearing, from which the energies are extrapolated to none. r²SCAN+rVV10 (cutoff 570 eV) chose the structures. PBEsol (420 eV) and rev-vdW-DF2 (420 eV) relaxed those again wherever they give a value, with no wider search. Each of these has its own lattice constant. In our DFT code each final energy had a search for lower electronic states with collinear spins, which doesn't try every magnetic order. There is no spin–orbit, zero-point or thermal term, and no vibrations were calculated. The free atom is in each method's lowest state, which needn't be the real atom's.", "search": "The learned potentials PET-MAD-S v1.6.0 and PET-OMat-S v1.0.0 (with D3) and a third one relaxed 370 random, grown and altered starts, and any that split or came within 4.3 Å of its periodic image was dropped. r²SCAN+rVV10 at 450 eV on a 1×1 k-mesh shifted off Γ began to relax 13 of their low structures, and went on with 8, of which 3 had the full settings. A potential also chose some of the relaxations' steps, but every structure here ends on DFT's own forces (at most 0.06 eV/Å, or 0.08 in the other relaxed methods).", "definitions": "A cluster is heaped if an atom sits on top of others, or stands over 1.2 Å above one and clearly further from the slab, so an upright one counts. Any other is called flat, and can be tilted, puckered or even three-dimensional. Either may be a saddle. One under which a bond of the slab has parted counts apart, as reacted. Reactions, alloying and defects weren't searched for. But for their difference, the energies are of the lower of flat and heaped, and a positive binding is a gain.", "known_errors": "This method missed our own marks against measurements. In r²SCAN+rVV10, dimers' binding on metals had a median error of 47% (0.09 eV; always guessing the measured median gives 34%), too strong in 6 of 14, with the right sign in 10 of 11 changes over 0.1 eV. Lone atoms' binding, nearly all on metals, had a median error of 26% (0.53 eV; always guessing the measured median gives 15%), too strong in 21 of 26, with the right sign in 48 of 62 changes over 0.1 eV. Whether the flat cluster of six is the lower gave the observed wetting in 50 of 59 pairs, and wrongly said 'wets' in 9 and 'does not wet' in 0, while guessing that metals alone are wetted gets 50. No nitride, silica or passivated face was among these. A search of twice the effort from another seed, on 25 random pairs of this sort, ended over 0.1 eV lower for 8 of 129 structures and as much higher for 1 (by at most 1.2 eV, or 11% of that one's binding against free atoms). It found 6 forms that the first hadn't, and missed 3. With a denser mesh (and a metal one layer thicker) or a wider sheet, the binding per atom of 12 clusters of four against free atoms moved by at most 0.09 eV (2%). Heaped less flat moved by at most 0.11 eV (10% of its mean size), but for one case whose new search missed the lowest heap, by 2.0 eV.", "doubts": ["Some of these results are doubtful; see the notes after them."], "energies_eV": {"heaped less flat, for the whole cluster (positive if flat is lower)": {"r²SCAN+rVV10": 0.81, "PBEsol": 0.79, "rev-vdW-DF2": 0.79}, "binding per atom, against lone adatoms": {"r²SCAN+rVV10": 1.41, "PBEsol": 1.46, "rev-vdW-DF2": 1.42}, "binding of the last atom, against a lone adatom": {"r²SCAN+rVV10": 2.11, "PBEsol": 2.1, "rev-vdW-DF2": 2.04}, "binding per atom, against free atoms": {"r²SCAN+rVV10": 2.03, "PBEsol": 2.37, "rev-vdW-DF2": 2.25}}, "agreement_on_the_sign": {"heaped less flat, for the whole cluster (positive if flat is lower)": "all 3 methods agree", "binding per atom, against lone adatoms": "all 3 methods agree"}, "structures_in_r²SCAN+rVV10": {"surface_cell_ang": [[14.74, 0.0], [7.37, 12.76]], "flat": {"shape": "planar", "raised_atoms": 0, "distances_between_neighbours_ang": [2.73, 2.76, 2.81], "each_atom's_nearest_in_the_slab_ang": ["Se 3.04", "Se 2.83", "Se 3.32"], "heights_over_the_clean_slab's_highest_atom_but_H_ang": [2.81, 2.81, 3.13], "largest_move_of_a_slab_atom_but_H_ang": 0.09, "bader_charge_e": 0.34, "atoms'_Hirshfeld_moments_muB": [0.3, 0.0, 0.1], "moment_of_the_cell_muB": 1.0, "highest_filled_and_lowest_empty_level_on_the_mesh_from_the_vacuum_eV": [-4.46, -4.37], "binding_within_the_cluster_lifted_off_and_frozen_eV": 5.15, "binding_of_that_frozen_cluster_to_the_slab_eV": 0.93, "distance_to_its_periodic_image_ang": 12.2, "atoms_from_its_middle_ang": ["Sb 1.59 0.29 -0.11", "Sb -0.59 -1.48 -0.11", "Sb -1.00 1.19 0.21"], "nearest_slab_atoms_ang": ["Se -0.29 -1.61 -2.92", "Se 1.59 1.61 -2.85", "Se -2.15 1.64 -2.87"]}, "heaped": {"shape": "planar", "raised_atoms": 1, "distances_between_neighbours_ang": [2.68, 2.69], "each_atom's_nearest_in_the_slab_ang": ["Se 4.27", "Se 2.67", "Se 2.60"], "heights_over_the_clean_slab's_highest_atom_but_H_ang": [3.78, 2.41, 2.47], "largest_move_of_a_slab_atom_but_H_ang": 0.13, "bader_charge_e": 0.39, "atoms'_Hirshfeld_moments_muB": [0.0, 0.2, 0.1], "moment_of_the_cell_muB": 1.0, "highest_filled_and_lowest_empty_level_on_the_mesh_from_the_vacuum_eV": [-4.74, -4.6], "binding_within_the_cluster_lifted_off_and_frozen_eV": 3.96, "binding_of_that_frozen_cluster_to_the_slab_eV": 1.32, "distance_to_its_periodic_image_ang": 10.2, "atoms_from_its_middle_ang": ["Sb 0.00 -0.07 0.90", "Sb -2.28 -0.38 -0.48", "Sb 2.29 0.45 -0.42"], "nearest_slab_atoms_ang": ["Se 1.77 0.96 -2.92", "Se -1.93 0.90 -2.78", "Se -3.79 -2.24 -2.86"]}}, "lone_adatom": {"binding_against_the_free_atom_eV": {"r²SCAN+rVV10": 0.62, "PBEsol": 0.91, "rev-vdW-DF2": 0.83}, "in_r²SCAN+rVV10": {"each_atom's_nearest_in_the_slab_ang": ["Se 2.93, Se 2.94, Se 2.96"], "heights_over_the_clean_slab's_highest_atom_but_H_ang": [2.13], "largest_move_of_a_slab_atom_but_H_ang": 0.08, "bader_charge_e": 0.33, "atoms'_Hirshfeld_moments_muB": [1.6], "moment_of_the_cell_muB": 3.0, "highest_filled_and_lowest_empty_level_on_the_mesh_from_the_vacuum_eV": [-5.09, -4.76]}}, "free_atom's_unpaired_electrons": {"r²SCAN+rVV10": 3.0, "PBEsol": 3.0, "rev-vdW-DF2": 3.0, "HSE06+D3(BJ)": 3.0, "r²SCAN+rVV10 in VASP": 3.0}, "clean_slab_in_r²SCAN+rVV10": {"band_edges_from_the_vacuum_on_a_3x3_mesh_through_Gamma_eV": [-5.95, -4.36]}, "other_runs": "Those of the lone adatom, the clean slab and the other references are in this pair's record of two atoms, and each smaller cluster's in its own.", "notes_on_the_results": {"doubts": ["The lone adatom is only metastable. A separate search found one that stretches or opens a bond of the surface, and is more strongly bound by 0.61 eV in PBEsol (40% of its binding), 0.52 eV in rev-vdW-DF2 (39% of its binding) and 0.44 eV in r²SCAN+rVV10 (42% of its binding)."]}, "run_times": ["relaxations with a learned potential, and not DFT, 3 runs (51 atoms): 1 to 6 s each on one shared H100.", "search for a cluster's structures on the learned potential PET-MAD-S v1.6.0 (51 atoms): 149 s on 8 vCPUs (Intel Xeon).", "search for a cluster's structures on the learned potential PET-OMat-S v1.0.0 (51 atoms): 209 s on 8 vCPUs (AMD EPYC).", "r²SCAN+rVV10 points of a first look at a cluster, in our DFT code, 5 runs (51 atoms): 11 to 17 s each on one H100.", "r²SCAN+rVV10 points of a first look at a cluster (first steps chosen on PET-MAD-S v1.6.0, corrected to them), in our DFT code, 4 runs (51 atoms): 22 to 33 s each on one H100.", "r²SCAN+rVV10 points of a first look at a cluster (first steps chosen on PET-OMat-S v1.0.0, corrected to them), in our DFT code, 4 runs (51 atoms): 17 to 20 s each on one H100.", "r²SCAN+rVV10 points that relax a cluster, in our DFT code, 4 runs (51 atoms): 15 to 25 s each on one H100.", "r²SCAN+rVV10 points that relax a cluster (first steps chosen on PET-OMat-S v1.0.0, corrected to them), in our DFT code, 2 runs (51 atoms): 17 to 30 s each on one H100.", "r²SCAN+rVV10 points that relax a cluster (first steps chosen on PET-MAD-S v1.6.0, corrected to them), in our DFT code, 2 runs (51 atoms): 18 to 24 s each on one H100.", "r²SCAN+rVV10 points that relax a cluster, with the search for lower states, in our DFT code, 3 runs (51 atoms): 30 to 68 s each on one H100.", "PBEsol points that relax a cluster, with the search for lower states, in our DFT code, 2 runs (51 atoms): 25 to 29 s each on one H100.", "rev-vdW-DF2 points that relax a cluster, with the search for lower states, in our DFT code, 2 runs (51 atoms): 22 to 25 s each on one H100.", "r²SCAN+rVV10 single points of a cluster lifted off its slab, with the search for lower states, in our DFT code, 2 runs (3 atoms): 11 s each on one H100."]}